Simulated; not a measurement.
{"material": "A free film of polar orthorhombic (Pmn2₁) HfO2 with (011) faces, 5 layers of cations thick, at +3% biaxial strain, bare", "series": ["A free film of polar orthorhombic (Pmn2₁) HfO2 with (011) faces, 5 layers of cations thick, bare. What changes is the strain.", "A free film of HfO2 with faces that come from the fluorite cube's {111}, 5 layers of cations thick, at +3% biaxial strain, bare. What changes is the phase and its face."], "method": "Plane-wave PAW r²SCAN+rVV10 in VASP 6.6.1, with static nuclei, on structures that the learned potential PET-MAD proposed.", "no_result": "Under this strain the crystal itself leaves its phase in r²SCAN+rVV10: an atom moves by 0.4 Å.", "run_times": ["a crystal's r²SCAN+rVV10 relaxation in VASP, with steps from PET-MAD, 2 runs (12 atoms): 437 to 2,932 s each on 8 vCPUs (AMD EPYC, Intel Xeon)."]}